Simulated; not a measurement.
{"material": "Im-3m V(110) on Ia-3 Dy₂O₃(110)", "family": "metals on semiconductors and insulators", "design": {"substrate": "Dy2O3", "film": "V", "fit": 1}, "method": "One abrupt interface between two stoichiometric slabs in vacuum, at 0 K, with the film strained to the substrate. Indices are on the axes of each space group's standard setting. Each crystal was relaxed beforehand in r²SCAN+rVV10 in VASP. The learned potential PET-MAD ranked its faces and endings, and with D3 chose the arrangement, and but for magnetic metals and some other magnets set the film's thinning and inner displacements and each slab's far face, which DFT holds as they are. r²SCAN+rVV10 in our DFT code (PAW, 480 eV, dipole correction) relaxed up to 6 Å on each side of the interface, and the same atoms of each slab alone, for up to three pairs of endings. The values are those of the pair with the highest work of separation less the cost of its two cuts, which is the potential's less what the bare slabs gain in DFT. Band edges are those of the unstrained bulk crystals in HSE06, plus any spin–orbit shift from r²SCAN in VASP, lined up by the atoms' potentials in each slab's middle, and followed to the interface along any field there.", "check_against_measurements": {"summary": "The barriers were compared with published measurements on 249 pairs, whatever face was measured and with a pair's two barriers related by its measured gap, and were 0.45 eV off for electrons and 0.53 for holes (root mean square), with the largest misses on wide gaps. Their differences between two substrates under one metal beat predicting none, though for electrons only narrowly without the gaps of over 5 eV, but those between two metals on one substrate didn't: they were 0.44 eV off against 0.38, though 70% of those measured at 0.2 eV or more had the right sign. The works were compared with those of 62 pairs, mostly from liquid drops on ceramics or glass and then raised by 28% (the median by which the solid metals' calculated surface energies exceed their liquids' measured surface tensions), and were 0.76 J/m² too high on average, most of all on nitrides, SiC and diamond, and their differences were worse than predicting none (1.04 against 0.54 J/m²). The dipole is unchecked. Where two metals' barriers were calculated to differ by 0.65 eV or more, the measured difference was typically a third of that, so a ranking of metals is the calculation's, and may not hold in real contacts. The 25 electron barriers that were calculated at 0.6 eV or less, with 1.5 eV or more for holes, were 0.5 eV too low on average. About a fifth of the library was added after this comparison: most of its magnets, ordered alloys and semimetals, every crystal of over 24 atoms, and those with Pr, Nd or a noble gas. Eleven electron barriers with those metals, seven of them Cr's, were then 0.77 eV off, or 0.43 without Cr on BN, which was 2.2 eV too low. Three more were stopped unfinished.", "properties": {"electron barrier": {"bar": "missed, with an error in a change of substrate of 0.63 eV, against a bar of 0.40 and 1.31 for predicting no change", "least_change_taken_as_resolved": "0.65 eV"}, "hole barrier": {"bar": "missed, with an error in a change of substrate of 0.80 eV, against a bar of 0.40 and 1.71 for predicting no change", "least_change_taken_as_resolved": "0.8 eV"}}, "failed": {"a barrier's change between two metals on one substrate": "an error of 0.44 eV, against a bar of 0.40 and 0.38 for predicting no change", "work of separation": "an error in a change of 1.04 J/m², against a bar of 0.45 and 0.54 for predicting no change"}}, "known_limit": "Against measurements of liquid metals on crystals with a gap, this method's works of separation did worse than predicting no change. They are those of ideal, clean faces, and can be many times the measured ones, above all on diamond, SiC and nitrides. Where our DFT code holds a lanthanide's 4f shell in the core, it uses pslibrary's PAW files with an added f projector. That projector was set by agreement with VASP, so a repeat in VASP isn't wholly independent.", "warnings": ["V is taken to have no magnetic order, and so has no spin here, whether or not r²SCAN would give it a moment.", "The 4f electrons of Dy are held in the core, as for a trivalent atom, by pslibrary's PAW files with an added f projector that was set by agreement with VASP.", "Only those faces of Dy₂O₃ that have small cells were tried, so it may have one of lower energy.", "Nothing tests how far the two crystals would react in time, or whether this interface could be grown. Other faces, endings or oxygen contents can give very different values."], "caution": "Some of these results are doubtful; see the notes after them.", "substrate": {"formula": "Dy2O3", "space_group": "Ia-3", "lattice_lengths_A": [10.57, 10.57, 10.57], "face": "(110)", "cells_in_the_ending": 1, "outer_planes_before_relaxing": "DyO₃, Dy₃O₂ at 0.4 Å, O at 0.6 Å, Dy₃O₃ at 2.1 Å", "on_the_relaxed_bare_face": "each element's outermost atom lies at a depth of 0.0 Å for O and 0.2 Å for Dy", "hse06_gap_eV": 5.49, "r2scan_rvv10_gap_without_spin_orbit_coupling_eV": 4.43, "spin_orbit_coupling_included": true, "bare_ionisation_energy_eV": 6.06, "bare_electron_affinity_eV": 0.57}, "film": {"formula": "V", "space_group": "Im-3m", "lattice_lengths_A": [2.979, 2.979, 2.979], "face": "(110)", "cells_in_the_ending": 1, "outer_planes_before_relaxing": "V, V at 2.1 Å", "note": "The lattice lengths are the unstrained crystal's, and the bare levels the strained film's.", "bare_work_function_eV": 4.83}, "fit": "12 cells of V(110) on 1 of Dy₂O₃(110), with [001] along [1-1-1], in 79.0 Å² and 172 atoms; the film is strained by +2.4% and +2.4% in the plane and −3.8% along its normal", "values": {"electron_barrier_eV": 0.91, "hole_barrier_eV": 4.58, "work_of_separation_J_per_m2": 1.78, "shortest_distance_across_A": 1.88, "interface_dipole_eV": 3.35}, "standard_errors": {"electron_barrier_eV": 0.07, "hole_barrier_eV": 0.07, "interface_dipole_eV": 0.03, "shortest_distance_across_A": 0.01}, "definitions": {"electron_barrier_eV": "The substrate's conduction edge less the Fermi level.", "hole_barrier_eV": "The Fermi level less the substrate's valence edge.", "work_of_separation_J_per_m2": "The energy to part the interface into two relaxed slabs, with the film still strained.", "shortest_distance_across_A": "The shortest distance between an atom of the substrate and one of the film.", "interface_dipole_eV": "How far joining raises the film's levels against the substrate's, from where a common vacuum level puts them.", "standard_errors": "Rough allowances for tied endings, a field in a slab, charge in r²SCAN's bands or a semimetal's gap on the k-mesh. They aren't statistical, and leave out the method's own error."}, "search": ["the learned potential PET-MAD, with D3's dispersion, relaxed 32 placings of 2 pairs of endings, and has a work of separation of 2.04 J/m² for this one", "Dy₂O₃ ends, before relaxing and in one cell of its face, in DyO₃, Dy₃O₂ at 0.4 Å, O at 0.6 Å, Dy₃O₃ at 2.1 Å", "the potential has no spin, and was given Y in place of Dy"], "other_endings": ["in the same DFT with Dy₂O₃ ending in Dy₃O₃, DyO₃ at 0.4 Å, DyO₃ at 1.9 Å, Dy₃O₂ at 2.2 Å, which ranks 0.01 J/m² behind: electron barrier 1.06 eV, hole barrier 4.43 eV, dipole +3.40 eV and work of separation 1.77 J/m², with a bare ionisation energy of 5.86 eV for Dy₂O₃ and V–O nearest across (its joined cell's furthest atom, of V, moved 0.64 Å)", "another pair of endings ties with the first, in this ranking or in the potential's alone, so its values could have come first"], "bonding": "shortest distance across 1.88 Å (V–O, the film's atom first); contacts within 1.17 times their covalent radii and 0.7 Å of both atoms' shortest: V–O 8.9 per nm² at 1.88–2.18 Å, V–Dy 3.8 per nm² at 2.75–3.18 Å", "structure": {"cell_A": [[9.154, 0.0, 0.0], [-3.051, 8.63, 0.0], [0.0, 0.0, 43.2]], "symbols": "Dy O O O Dy Dy O O O Dy O Dy O O Dy Dy O O Dy O Dy O O O Dy Dy O O O Dy O Dy O O Dy Dy O O Dy O Dy O O O Dy Dy O O O Dy O Dy O O Dy Dy O O Dy O Dy O O O Dy Dy O O O Dy O Dy O O Dy Dy O O Dy O Dy O O O Dy Dy O O O Dy O Dy O O Dy Dy O O Dy O V V V V V V V V V V V V V V V V V V V V V V V V V V V V V V V V V V V V V V V V V V V V V V V V V V V V V V V V V V V V V V V V V V V V V V V V", "substrate_atoms": 100, "positions_from_the_learned_potential_A": [[1.73, 5.12, 6.95], [5.41, 7.99, 6.92], [5.15, 0.82, 6.9], [3.92, 5.13, 6.99], [4.37, 2.92, 7.15], [-1.75, 7.25, 7.17], [6.48, 3.27, 7.3], [2.04, 3.06, 7.24], [-0.43, 5.51, 7.11], [7.3, 1.18, 7.33], [-0.76, 8.54, 8.53], [4.39, 6.59, 8.53], [2.03, 6.39, 8.66], [-0.49, 2.27, 8.82], [-1.5, 4.28, 8.78], [1.5, 8.61, 8.85], [6.59, 6.32, 8.94], [4.01, 2.17, 9.18], [1.68, 2.01, 9.14], [6.78, 0.09, 9.19], [-1.33, 7.39, 10.55], [6.59, 3.24, 10.6], [4.06, 5.6, 10.58], [-0.47, 5.25, 10.68], [1.72, 5.67, 10.78], [7.81, 1.36, 10.76], [2.05, 3.47, 10.85], [0.83, 7.83, 10.92], [0.85, 0.79, 10.94], [4.39, 3.39, 11.0], [3.9, 8.62, 12.31], [7.43, 4.45, 12.39], [-2.32, 6.71, 12.4], [3.78, 1.84, 12.54], [4.58, 6.47, 12.63], [1.53, 2.16, 12.63], [-0.73, 2.48, 12.72], [2.32, 6.24, 12.86], [1.72, 8.49, 12.87], [5.25, 4.32, 12.95], [7.82, 0.94, 14.26], [2.2, 3.51, 14.34], [-0.85, 5.11, 14.35], [1.0, 0.86, 14.43], [-1.72, 7.27, 14.5], [4.38, 2.96, 14.5], [0.47, 7.7, 14.58], [5.11, 7.37, 14.66], [5.63, 1.09, 14.67], [1.33, 5.53, 14.74], [5.38, 4.23, 16.05], [1.33, 2.3, 16.13], [8.16, 2.11, 16.14], [2.58, 6.61, 16.28], [4.58, 0.0, 16.37], [-1.53, 4.32, 16.37], [3.53, 2.02, 16.46], [-2.05, 6.52, 16.6], [4.77, 6.33, 16.61], [0.73, 4.4, 16.69], [4.77, 3.1, 18.0], [0.47, 7.54, 18.07], [1.0, 1.26, 18.08], [5.63, 0.93, 18.16], [7.82, 1.36, 18.24], [1.72, 5.67, 18.24], [5.11, 7.77, 18.32], [6.95, 3.52, 18.39], [3.9, 5.12, 18.4], [-1.72, 7.69, 18.48], [0.84, 4.32, 19.86], [4.41, 0.14, 19.82], [3.79, 2.4, 19.91], [6.81, 6.15, 20.03], [1.53, 2.17, 20.08], [4.56, 6.46, 20.1], [2.32, 6.79, 20.26], [8.44, 1.89, 20.42], [-1.34, 4.17, 20.32], [2.21, 0.02, 20.4], [1.72, 5.24, 21.8], [5.29, 7.74, 22.0], [5.3, 0.81, 21.78], [4.03, 5.15, 21.92], [4.42, 2.96, 21.99], [-1.69, 7.36, 21.88], [6.63, 3.37, 22.09], [2.06, 3.06, 22.15], [-0.5, 5.49, 22.17], [7.43, 1.18, 22.32], [-0.8, 8.61, 23.39], [4.32, 6.54, 23.67], [2.07, 6.35, 23.82], [-0.58, 2.22, 23.98], [-1.41, 4.29, 23.78], [1.37, 8.48, 23.61], [6.35, 5.74, 24.94], [4.12, 2.09, 24.06], [1.72, 1.96, 24.01], [6.65, 0.0, 24.15], [6.39, 2.04, 36.3], [7.92, 2.04, 34.41], [6.4, 2.05, 32.33], [7.89, 2.03, 30.3], [6.39, 1.99, 28.1], [8.17, 2.08, 25.93], [4.86, 4.2, 36.3], [6.39, 4.2, 34.41], [4.87, 4.2, 32.33], [6.4, 4.18, 30.3], [4.88, 4.18, 28.26], [6.32, 4.05, 26.36], [3.34, 6.36, 36.3], [4.87, 6.36, 34.41], [3.35, 6.36, 32.33], [4.86, 6.36, 30.33], [3.33, 6.41, 28.22], [4.99, 6.3, 26.38], [1.81, 8.51, 36.3], [3.34, 8.52, 34.41], [1.82, 8.52, 32.33], [3.34, 8.53, 30.24], [1.85, 8.51, 28.18], [3.45, 8.52, 26.02], [3.34, 2.04, 36.3], [4.87, 2.04, 34.41], [3.35, 2.05, 32.33], [4.9, 2.04, 30.3], [3.45, 2.02, 28.37], [4.56, 2.12, 25.88], [1.81, 4.2, 36.3], [3.34, 4.2, 34.41], [1.82, 4.2, 32.33], [3.37, 4.22, 30.33], [1.83, 4.27, 28.34], [3.31, 4.29, 26.44], [0.29, 6.36, 36.3], [1.82, 6.36, 34.41], [0.29, 6.36, 32.33], [1.84, 6.38, 30.3], [0.31, 6.38, 28.25], [1.87, 6.3, 25.82], [-1.24, 8.51, 36.3], [0.29, 8.52, 34.41], [-1.23, 8.52, 32.33], [0.32, 8.5, 30.33], [-1.22, 8.48, 28.35], [0.31, 8.43, 26.47], [0.29, 2.04, 36.3], [1.82, 2.04, 34.41], [0.29, 2.05, 32.33], [1.83, 2.05, 30.36], [0.2, 2.05, 28.39], [1.82, 2.1, 26.78], [-1.24, 4.2, 36.3], [0.29, 4.2, 34.41], [-1.23, 4.2, 32.33], [0.28, 4.23, 30.33], [-1.27, 4.18, 28.27], [0.28, 4.3, 26.48], [6.39, 6.36, 36.3], [-1.24, 6.36, 34.41], [6.4, 6.36, 32.33], [-1.23, 6.35, 30.34], [6.4, 6.33, 28.28], [-1.32, 6.3, 26.23], [4.86, 8.51, 36.3], [-2.76, 8.52, 34.41], [4.87, 8.52, 32.33], [-2.77, 8.51, 30.35], [4.88, 8.52, 28.22], [-2.72, 8.56, 26.5]], "relaxed_positions_A": [[1.73, 5.12, 6.95], [5.41, 7.99, 6.92], [5.15, 0.82, 6.9], [3.92, 5.13, 6.99], [4.37, 2.92, 7.15], [-1.75, 7.25, 7.17], [6.48, 3.27, 7.3], [2.04, 3.06, 7.24], [-0.43, 5.51, 7.11], [7.3, 1.18, 7.33], [-0.76, 8.54, 8.53], [4.39, 6.59, 8.53], [2.03, 6.39, 8.66], [-0.49, 2.27, 8.82], [-1.5, 4.28, 8.78], [1.5, 8.61, 8.85], [6.59, 6.32, 8.94], [4.01, 2.17, 9.18], [1.68, 2.01, 9.14], [6.78, 0.09, 9.19], [-1.33, 7.39, 10.55], [6.59, 3.24, 10.6], [4.06, 5.6, 10.58], [-0.47, 5.25, 10.68], [1.72, 5.67, 10.78], [7.81, 1.36, 10.76], [2.05, 3.47, 10.85], [0.83, 7.83, 10.92], [0.85, 0.79, 10.94], [4.39, 3.39, 11.0], [3.9, 8.62, 12.31], [7.43, 4.45, 12.39], [-2.32, 6.71, 12.4], [3.78, 1.84, 12.54], [4.58, 6.47, 12.63], [1.53, 2.16, 12.63], [-0.73, 2.48, 12.72], [2.32, 6.24, 12.86], [1.72, 8.49, 12.87], [5.25, 4.32, 12.95], [7.82, 0.94, 14.26], [2.2, 3.51, 14.34], [-0.85, 5.11, 14.35], [1.0, 0.86, 14.43], [-1.72, 7.27, 14.5], [4.38, 2.96, 14.5], [0.47, 7.7, 14.58], [5.11, 7.37, 14.66], [5.63, 1.09, 14.67], [1.33, 5.53, 14.74], [5.38, 4.23, 16.05], [1.33, 2.3, 16.13], [8.16, 2.11, 16.14], [2.58, 6.61, 16.28], [4.58, 0.0, 16.37], [-1.53, 4.32, 16.37], [3.53, 2.02, 16.46], [-2.05, 6.52, 16.6], [4.77, 6.33, 16.61], [0.73, 4.4, 16.69], [4.77, 3.1, 18.0], [0.47, 7.54, 18.07], [1.0, 1.26, 18.08], [5.63, 0.93, 18.16], [7.82, 1.36, 18.24], [1.72, 5.67, 18.24], [5.11, 7.77, 18.32], [6.95, 3.52, 18.39], [3.9, 5.12, 18.4], [-1.72, 7.69, 18.48], [0.85, 4.31, 19.81], [4.39, 0.15, 19.85], [3.79, 2.39, 19.89], [6.81, 6.15, 20.0], [1.53, 2.17, 20.11], [4.56, 6.47, 20.12], [2.32, 6.79, 20.22], [8.43, 1.89, 20.38], [-1.33, 4.17, 20.33], [2.2, -0.01, 20.35], [1.73, 5.26, 21.8], [5.28, 7.75, 21.96], [5.29, 0.81, 21.77], [4.05, 5.16, 21.89], [4.41, 2.97, 22.0], [-1.7, 7.36, 21.88], [6.63, 3.38, 22.07], [2.07, 3.09, 22.12], [-0.5, 5.49, 22.12], [7.42, 1.18, 22.34], [-0.77, 8.74, 23.18], [4.31, 6.55, 23.67], [2.09, 6.37, 23.74], [-0.56, 2.27, 23.94], [-1.4, 4.31, 23.77], [1.36, 8.5, 23.64], [6.4, 5.73, 24.92], [4.13, 2.12, 24.05], [1.74, 2.0, 24.02], [6.66, 0.01, 24.12], [6.39, 2.02, 36.28], [7.92, 2.02, 34.39], [6.4, 2.03, 32.32], [7.9, 2.01, 30.29], [6.41, 1.98, 28.06], [8.16, 2.07, 25.94], [4.87, 4.18, 36.28], [6.4, 4.18, 34.39], [4.88, 4.18, 32.32], [6.4, 4.15, 30.3], [4.87, 4.18, 28.27], [6.31, 4.09, 26.35], [3.34, 6.34, 36.28], [4.87, 6.34, 34.39], [3.35, 6.34, 32.32], [4.85, 6.35, 30.35], [3.35, 6.38, 28.24], [5.0, 6.32, 26.39], [1.82, 8.49, 36.28], [3.35, 8.5, 34.39], [1.82, 8.5, 32.32], [3.35, 8.51, 30.21], [1.88, 8.5, 28.21], [3.52, 8.51, 26.04], [3.34, 2.02, 36.28], [4.87, 2.02, 34.39], [3.35, 2.03, 32.32], [4.9, 2.03, 30.29], [3.47, 2.02, 28.38], [4.56, 2.15, 25.88], [1.82, 4.18, 36.28], [3.35, 4.18, 34.39], [1.82, 4.18, 32.32], [3.37, 4.21, 30.32], [1.82, 4.25, 28.37], [3.31, 4.31, 26.39], [0.29, 6.34, 36.28], [1.82, 6.34, 34.39], [0.3, 6.34, 32.32], [1.85, 6.35, 30.29], [0.32, 6.34, 28.26], [1.85, 6.25, 25.82], [-1.24, 8.49, 36.28], [0.29, 8.5, 34.39], [-1.23, 8.5, 32.32], [0.35, 8.48, 30.35], [-1.2, 8.46, 28.41], [0.32, 8.41, 26.51], [0.29, 2.02, 36.28], [1.82, 2.02, 34.39], [0.3, 2.03, 32.32], [1.84, 2.04, 30.41], [0.22, 2.01, 28.39], [1.86, 2.1, 26.77], [-1.24, 4.18, 36.28], [0.29, 4.18, 34.39], [-1.23, 4.18, 32.32], [0.27, 4.2, 30.33], [-1.27, 4.15, 28.3], [0.28, 4.26, 26.47], [6.39, 6.34, 36.28], [-1.23, 6.34, 34.39], [6.4, 6.34, 32.32], [-1.24, 6.32, 30.35], [6.4, 6.31, 28.33], [-1.27, 6.28, 26.27], [4.87, 8.49, 36.28], [-2.76, 8.5, 34.39], [4.88, 8.5, 32.32], [-2.79, 8.49, 30.37], [4.89, 8.51, 28.23], [-2.6, 8.56, 26.51]], "largest_force_eV_per_A": 0.091}, "notes_on_the_results": {"warnings": ["The slab of Dy₂O₃ carries a field, by which its levels are put 0.15 eV lower at the interface than in its middle. The values are less sure for that."]}, "run_times": ["structure search with the learned potential PET-MAD and D3 (172 atoms): 257 s on 16 vCPUs (Intel Xeon).", "r²SCAN+rVV10 potentials and edges of a bulk crystal in our DFT code (40 atoms): 9 s on 16 vCPUs (AMD EPYC).", "HSE06 band edges of a bulk crystal in our DFT code (40 atoms): 116 s on 60 vCPUs (AMD EPYC).", "r²SCAN+rVV10 relaxation of a slab in our DFT code, 5 runs (72 to 172 atoms): 42 to 3,776 s each on 16 vCPUs (AMD EPYC, Intel Xeon).", "r²SCAN+rVV10 single point of a slab in our DFT code, 2 runs (172 atoms): 200 to 523 s each on 60 vCPUs (Intel Xeon).", "r²SCAN+rVV10 single point of a slab in our DFT code, 3 runs (72 to 100 atoms): 35 to 139 s each on 16 vCPUs (AMD EPYC, Intel Xeon)."]}